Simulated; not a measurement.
{"reaction": "MoCl4 + Si2Cl6 → Mo(SiCl3)Cl3 + SiCl4", "what": "Silylation in the gas: Cl on Mo changes places with SiCl3 on the Si of Si2Cl6.", "about": "One reaction of two uncharged molecules in the gas. The first is a precursor for atomic layer or chemical vapour deposition, a fragment of one or the product of its earlier exchanges, and the other a co-reactant, etchant, by-product or radical that it may meet. Such reactions run where doses overlap, and are only analogues of those on a surface. The reaction was listed by rule, so the same pair may react faster in another way, and its molecules may never have been made. Each is taken as a monomer, though some, such as BH3 and many of Al's, dimerise. Formulas show which atoms are joined, and no multiple bonds.", "method": {"program": "PySCF 2.15.1, in Gaussian basis sets with density fitting. Elements beyond Kr have scalar-relativistic core potentials, and lighter ones no relativity.", "search": "The learned potential OrbMol-v2 searched each molecule's shapes, conformers and spins. It sought the path from random guesses with the bonds half made, and by drawing the free molecules together, and followed each saddle down on both sides. Isomers of one complex are taken to interconvert freely.", "structures": "The lowest few forms of each molecule and the lowest path's saddles were relaxed in ωB97X-D3(BJ), in def2-TZVP with def2-SVP on C and H. So were that path's intermediates, and the reactants' complex and the deepest one where the potential binds them by over 34 kJ/mol, in one whole spin. That functional also gave the harmonic vibrations (by finite differences), the dipoles, the Mayer bond orders and the Hirshfeld charges, whose free atoms are spherical, spin-restricted Hartree–Fock ones.", "energies": "Single points on those structures in def2-TZVPD, with no counterpoise correction. ωB97M-V is the main method, and each molecule has the spin that is lowest in it. Open shells are unrestricted, and so is a singlet saddle, pair's complex or molecule with a partly filled d shell, where ωB97X-D3(BJ) finds that lower. Those states were tested for stability only in that functional, from which the others start. The d⁰ molecules of Cr, Ru and Os were tested too, unless a doubt says otherwise, but are taken as open shells only where all four functionals prefer that by 8 kJ/mol or more, since exact exchange favours it. Other singlet molecules are restricted and untested. r²SCAN has no exact exchange, and usually puts barriers too low. Spin–orbit coupling is left out, but for the levels of free O, OH and halogen atoms, which are from separate first-order PBE0 runs in our DFT code.", "CCSD(T)": "On restricted Hartree–Fock orbitals with a frozen core, in def2-TZVPP, plus MP2's change on going to def2-QZVPP. It isn't extrapolated to a complete basis. Transition metals' outer s and p shells, and the d shells of Ga to Br and In to I, are correlated in these valence bases with no counterpoise correction, which overbinds their saddles and complexes (by up to 26 kJ/mol, or 39%, in a few tests in MP2).", "thermal_terms": "Ideal gases at 1 bar, of rigid rotors with unscaled harmonic vibrations, each in one conformer. The entropy of modes under about 100 cm⁻¹ is damped by Grimme's formula. All the methods share these terms.", "rates": "Transition-state theory from the free reactants over each saddle, with Eckart's tunnelling. That is in series with their meeting, as hard spheres 5 Å across, and with the products' parting, by detailed balance with such a meeting (or for a single product, with its falling apart at kT/h). They're forward rates, in the limit of high pressure, with any complex in a steady state. An error of 10 kJ/mol changes one eightfold at 300 °C. The shared entropies' error can be tenfold too, and isn't in the spread."}, "known_errors": ["Against measurements on small molecules, ωB97M-V missed three of our five marks. Its reaction enthalpies are off by 7 kJ/mol on average (8%) in 27 cases with no transition metal, which passed, and by 20 (24%) in 14 with one, which missed. Its 16 rates of abstraction are off threefold on average, which passed. Its 12 other rates are off twentyfold, and their changes between like cases by 106%, which missed. The worst are its only two of transition metals: Ti(NMe2)4 with NH3 is ten million times too slow, for no known reason, and Fe(CO)4 with H2, which changes spin, 20,000 times too fast. Its 20 activation energies are off by 7 kJ/mol (42%), which missed. In that order CCSD(T), which lacks that Ti case, is off by 6%, 16%, elevenfold, eightfold and 21%. Four more cases have no calculated rate. Nearly all the rates are of silanes and germanes, and none is of Mo, W, Ru, Rh or Ir, nor of an exchange between centres, a silylation, an addition to an oxo or a transfer of O.", "In 47 random cases with a rate, most of them small, a separate search from other random starts gave one over ten times higher in 1 (2%), by 300,000 times, and over ten times lower in 2.", "DFT refines only the potential's lowest saddle for a stage, unless that fails. "], "molecules": {"MoCl4": {"spin": "triplet", "other_spins_over_it_kJ_mol": {"singlet, as one determinant that mixes spins (⟨S²⟩ is 1.00 in ωB97M-V), so the pure spin's gap can be twice this": {"ωB97M-V": 33.9, "PW6B95-D3(BJ)": 32.3, "PBE0-D3(BJ)": 35.2, "r²SCAN-D4": 42.2}}, "reacting_bonds": ["Mo–Cl 2.22 Å, order 1.12"], "charges_e": ["Mo +0.61"], "dipole_D": 0.01, "symmetry_number": 12}, "Si2Cl6": {"spin": "singlet", "reacting_bonds": ["Si–Si 2.31 Å, order 0.90"], "charges_e": ["Si +0.24"], "dipole_D": 0.0, "symmetry_number": 6}, "Mo(SiCl3)Cl3": {"spin": "triplet", "other_spins_over_it_kJ_mol": {"singlet, as one determinant that mixes spins (⟨S²⟩ is 1.00 in ωB97M-V), so the pure spin's gap can be twice this": {"ωB97M-V": 37.6, "PW6B95-D3(BJ)": 32.5, "PBE0-D3(BJ)": 34.7, "r²SCAN-D4": 36.9}}, "reacting_bonds": ["Mo–Si 2.43 Å, order 1.02"], "charges_e": ["Mo +0.49"], "dipole_D": 1.88, "symmetry_number": 3}, "SiCl4": {"spin": "singlet", "reacting_bonds": ["Si–Cl 2.02 Å, order 1.25"], "charges_e": ["Si +0.34"], "dipole_D": 0.01, "symmetry_number": 12}}, "reaction_enthalpy_at_298_K_kJ_mol": {"ωB97M-V": -28.0, "PW6B95-D3(BJ)": -16.9, "PBE0-D3(BJ)": -15.1, "r²SCAN-D4": -11.7, "CCSD(T)": -25.0, "range": "16.3 kJ/mol, 84% of their mean size", "signs": "agree"}, "of_which_zero_point_kJ_mol": 0.8, "reaction_entropy_at_298_K_J_mol_K": -3.7, "ωB97M-V_reaction_free_energy_at_1_bar_kJ_mol": {"100 °C": -26.7, "200 °C": -26.5, "300 °C": -26.4, "400 °C": -26.3}, "paths": [{"whole_spin": "triplet", "tries": 192, "path": "The lowest found. A lower one may exist.", "stages": [{"saddle_between": "the reactants' complex and the products' complex, by descents in DFT", "imaginary_mode_cm-1": "74i", "enthalpy_over_the_free_reactants_at_298_K_kJ_mol": {"ωB97M-V": 174.5, "PW6B95-D3(BJ)": 148.5, "PBE0-D3(BJ)": 165.2, "r²SCAN-D4": 170.6, "range": "26.0 kJ/mol, 16% of their mean size", "signs": "agree"}, "of_which_zero_point_kJ_mol": 3.3, "entropy_at_298_K_J_mol_K": -197.0, "parting": ["Mo–Cl 2.36 Å, order 0.92", "Si–Si 2.87 Å, order 0.27"], "forming": ["Mo–Si 2.55 Å, order 0.66", "Si–Cl 2.77 Å, order 0.20"], "other_bonds_between_the_two": ["Mo–Cl 2.56 Å, order 0.48", "Mo–Si 2.73 Å, order 0.49", "Cl–Si 2.79 Å, order 0.21"], "charge_on_the_first_reactants_atoms_e": -0.1, "spin_on_them": 1.81, "structure_Å": "Mo 0.00 0.00 0.00; Cl 1.85 0.95 -0.96; Cl 1.34 -1.28 1.46; Cl -0.22 -1.63 -1.55; Cl -1.23 1.80 -0.57; Cl -1.05 -0.90 3.87; Si -1.10 0.35 2.28; Cl -2.17 1.99 2.73; Cl -2.21 -0.88 0.94; Si 1.48 1.46 1.75; Cl 1.07 3.39 1.26; Cl 1.10 1.41 3.77; Cl 3.50 1.21 1.72"}], "lowest_complexes_found": [{"what": "the products' complex", "enthalpy_over_the_free_reactants_at_298_K_kJ_mol": {"ωB97M-V": -39.3, "PW6B95-D3(BJ)": -30.8, "PBE0-D3(BJ)": -27.9, "r²SCAN-D4": -20.5, "range": "18.8 kJ/mol, 63% of their mean size", "signs": "agree"}, "entropy_at_298_K_J_mol_K": -143.3, "parting": ["Mo–Cl 4.26 Å, order 0.00", "Si–Si 5.41 Å, order 0.00"], "forming": ["Mo–Si 2.43 Å, order 1.02", "Si–Cl 2.02 Å, order 1.22"], "charge_on_the_first_reactants_atoms_e": 0.02, "spin_on_them": 1.93}, {"what": "the reactants' complex", "enthalpy_over_the_free_reactants_at_298_K_kJ_mol": {"ωB97M-V": -10.9, "PW6B95-D3(BJ)": -13.4, "PBE0-D3(BJ)": -10.9, "r²SCAN-D4": -3.6, "range": "9.8 kJ/mol, 101% of their mean size", "signs": "agree"}, "entropy_at_298_K_J_mol_K": -159.2, "parting": ["Mo–Cl 2.24 Å, order 1.08", "Si–Si 2.32 Å, order 0.90"], "forming": ["Mo–Si 4.14 Å, order 0.00", "Si–Cl 3.89 Å, order 0.00"], "other_bonds_between_the_two": ["Mo–Cl 2.80 Å, order 0.28"], "charge_on_the_first_reactants_atoms_e": -0.13, "spin_on_them": 1.98}]}], "rates": {"°C": [100, 200, 300, 400], "log10_rate_constant_cm3_per_molecule_and_s": {"ωB97M-V": [-41.1, -35.7, -32.1, -29.5], "PW6B95-D3(BJ)": [-37.4, -32.8, -29.7, -27.5], "PBE0-D3(BJ)": [-39.8, -34.6, -31.2, -28.8], "r²SCAN-D4": [-40.5, -35.2, -31.7, -29.2], "range": [3.7, 2.9, 2.4, 2.0]}, "ωB97M-V_log10_chance_per_collision": [-31.4, -26.0, -22.5, -20.0], "ωB97M-V_limited_at_300_°C_by": "a saddle", "ωB97M-V_tunnelling_factor_at_the_highest_saddle": [1.0, 1.0, 1.0, 1.0]}, "run_times": ["search over shapes, conformers and spins, with the learned potential OrbMol-v2, 4 runs (5 to 8 atoms): 10 to 24 s each on 4 vCPUs (AMD EPYC, Intel Xeon).", "ωB97X-D3(BJ) relaxations and vibrations, and single points in four functionals, in PySCF, 2 runs (5 to 8 atoms): 1,090 to 10,794 s each on 16 vCPUs (AMD EPYC).", "ωB97X-D3(BJ) relaxations and vibrations, and single points in four functionals, in PySCF, 2 runs (5 to 8 atoms): 105 to 576 s each on 8 vCPUs (AMD EPYC).", "search for a reaction's path, with the learned potential OrbMol-v2, 2 runs (13 atoms): 286 to 515 s each on 16 vCPUs (AMD EPYC).", "ωB97X-D3(BJ) saddle search and vibrations, and single points in four functionals, in PySCF (13 atoms): 15,796 s on 32 vCPUs (AMD EPYC).", "ωB97X-D3(BJ) relaxation of a complex, its vibrations, and single points in four functionals, in PySCF, 2 runs (13 atoms): 6,226 to 8,323 s each on 32 vCPUs (AMD EPYC).", "CCSD(T) in a triple-zeta basis, and MP2 in that and a quadruple-zeta one, in PySCF, 2 runs (5 to 8 atoms): 1,144 to 1,452 s each on 16 vCPUs (AMD EPYC, Intel Xeon).", "CCSD(T) in a triple-zeta basis, and MP2 in that and a quadruple-zeta one, in PySCF (8 atoms): 8,242 s on 32 vCPUs (Intel Xeon).", "CCSD(T) in a triple-zeta basis, and MP2 in that and a quadruple-zeta one, in PySCF (5 atoms): 164 s on 8 vCPUs (AMD EPYC)."]}